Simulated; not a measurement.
{"formula": "La2Au5Al5", "space_group": "Pmmm", "property": "Bader charges", "method": {"name": "r²SCAN, with Bader's analysis of the density", "program": "our DFT code", "known_error": "In our tests on over 100 crystals, our DFT code's and VASP's mean charges of an element differed by 0.01 e in the median, and by about 0.3 e at most, in perchlorates, where our DFT code's match a calculation with all the electrons."}, "notes": ["Sites are numbered by element in the order of the structure's list, and are given only where an element's atoms differ by 0.05 e or more.", "A Bader charge is not an oxidation state: in a salt it's usually smaller, and in an alloy it also counts how the atoms share the space.", "Our own script averages the atoms' charges, and gives any maximum of the density on a bond between two like atoms of a non-metal or metalloid to those atoms.", "Electrons between the atoms, as in an electride, count as an atom's unless the density has a maximum there.", "The values leave out spin–orbit coupling."], "structure": {"cell": {"a": 4.362, "b": 5.533, "c": 9.838}, "sites": [["La", "1a", 0, 0, 0], ["La", "1g", 0, 0.5, 0.5], ["Au", "1d", 0.5, 0, 0.5], ["Au", "2q", 0, 0, 0.3159], ["Au", "2r", 0, 0.5, 0.1663], ["Al", "1f", 0.5, 0.5, 0], ["Al", "4v", 0.5, 0.2531, 0.2572]], "relaxed_in": "r²SCAN", "starting_structure": "a guess, made by putting other elements into a known structure and scaling its cell"}, "values": {"mean_charges_e": {"La": 1.58, "Au": -1.72, "Al": 1.09}, "charges_of_unlike_sites_e": {"La1": 1.55, "La2": 1.61, "Au1": -1.24, "Au2": -1.62, "Au3": -2.05, "Al1": 0.81, "Al2": 1.16}, "mean_basin_volumes_Å3": {"La": 22.0, "Au": 26.1, "Al": 12.6}}, "ground_state": {"method": "r²SCAN", "program": "our DFT code", "energy_above_hull_meV_per_atom": 57, "magnetic_order": "none"}, "run_times": {"this_property": ["Our DFT code, r²SCAN single point with Bader charges (12 atoms, 360 k-points): 46 s on 4 vCPUs (AMD EPYC)."]}}